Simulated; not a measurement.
{"series": "Adsorption of compounds of Mo on hydroxylated wurtzite ZnO(10-10), with 3.0 terminal OH, 3.0 bridging OH and 3.0 H₂O per nm²", "what_changes": "the ligands", "about": "These values are gathered from the members' own records, and the series may have further members that aren't given here. A pair of members is compared in the methods that have both. The methods disagree on it if two put it in opposite orders, each by more than any stated margin, and it's otherwise too close to tell if one is within that margin. Signs are counted likewise. A percentage is null where the mean size is within the margin. Agreement between methods doesn't show that they're right.", "quantities": [{"quantity": "adsorption energy, in eV", "methods_and_checks": ["Plane-wave PAW DFT, with one adsorbate in a periodic slab's cell. A learned potential proposed the poses, r²SCAN+rVV10 relaxed the best, and the other functionals took its lowest structure, which they relaxed again on metals and left as it was elsewhere, so another form may be lower in them. Each value is for the lowest structure found in which the adsorbate stays whole, counted from the clean slab and the free adsorbate, and is negative for binding. A member that reacted in every start, or in effect in its lowest structure, is missing. Reactions weren't searched for and no barrier was calculated, so a member with no remark on a lower product may be only metastable too. Members can also differ in their cell, as each one's coverage shows, and unlike surfaces in their slab's thickness and in how fully they're ended."], "members": [{"member": "MoO2Cl2", "note": "0.7 per nm²; Mo bonded to the surface's O at 1.96 Å, hydrogen-bonded, with 1 O–H bond of the slab opened; the search also met a lower product of a reaction, at -1.56 eV in r²SCAN+rVV10; its class is unchecked against measurements", "r²SCAN+rVV10": -1.36, "rev-vdW-DF2": -1.02, "RPBE-D3": -1.04, "HSE06-D3": -1.44, "ωB97M-V": -1.31}, {"member": "MoCl5", "note": "0.7 per nm²; Mo bonded to the surface's O at 1.74 Å, hydrogen-bonded, with 2 O–H bonds of the slab opened; the search also met a lower product of a reaction, at -3.31 eV in r²SCAN+rVV10; its class is unchecked against measurements", "r²SCAN+rVV10": -2.9, "rev-vdW-DF2": -2.34, "RPBE-D3": -2.53, "HSE06-D3": -3.04, "ωB97M-V": -3.15}, {"member": "MoF6", "note": "0.7 per nm²; Mo bonded to the surface's O at 1.75 Å, hydrogen-bonded, with 2 O–H bonds of the slab opened; the search also met a lower product of a reaction, at -2.39 eV in r²SCAN+rVV10; its class is unchecked against measurements", "r²SCAN+rVV10": -1.83, "rev-vdW-DF2": -1.31, "RPBE-D3": -1.16, "HSE06-D3": -1.71, "ωB97M-V": -1.88}, {"member": "Mo(CO)6", "note": "0.7 per nm²; no bond to the surface; its class is unchecked against measurements", "r²SCAN+rVV10": -0.57, "rev-vdW-DF2": -0.38, "RPBE-D3": -0.48, "HSE06-D3": -0.58, "ωB97M-V": -0.57}], "agreement": {"margin": 0.05, "all methods": {"on_each_member's_sign": {"agree": 4, "disagree": 0}, "on_each_pair's_order": {"agree": 6, "disagree": 0}}, "rev-vdW-DF2 against r²SCAN+rVV10": {"on_each_member's_sign": {"agree": 4, "disagree": 0}, "on_each_pair's_order": {"agree": 6, "disagree": 0}, "mean_difference": 0.403, "mean_absolute_difference_as_percent_of_the_mean_size": 24.2, "mean_absolute_difference_in_changes_between_members_as_percent_of_their_mean_size": 17.3}, "RPBE-D3 against r²SCAN+rVV10": {"on_each_member's_sign": {"agree": 4, "disagree": 0}, "on_each_pair's_order": {"agree": 6, "disagree": 0}, "mean_difference": 0.363, "mean_absolute_difference_as_percent_of_the_mean_size": 21.8, "mean_absolute_difference_in_changes_between_members_as_percent_of_their_mean_size": 24.0}, "HSE06-D3 against r²SCAN+rVV10": {"on_each_member's_sign": {"agree": 4, "disagree": 0}, "on_each_pair's_order": {"agree": 6, "disagree": 0}, "mean_difference": -0.0275, "mean_absolute_difference_as_percent_of_the_mean_size": 5.3, "mean_absolute_difference_in_changes_between_members_as_percent_of_their_mean_size": 11.4}, "ωB97M-V against r²SCAN+rVV10": {"on_each_member's_sign": {"agree": 4, "disagree": 0}, "on_each_pair's_order": {"agree": 6, "disagree": 0}, "mean_difference": -0.0625, "mean_absolute_difference_as_percent_of_the_mean_size": 5.3, "mean_absolute_difference_in_changes_between_members_as_percent_of_their_mean_size": 12.7}}}]}